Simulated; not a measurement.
{"series": "Thermal ALD from RuH2(PF3)4 and AlH3(N(CH3)3)", "what_changes": "the film or its face", "about": "These values are gathered from the members' own records, and the series may have further members that aren't given here. A pair of members is compared in the methods that have both. The methods disagree on it if two put it in opposite orders, each by more than any stated margin, and it's otherwise too close to tell if one is within that margin. Signs are counted likewise. A percentage is null where the mean size is within the margin. Agreement between methods doesn't show that they're right.", "quantities": [{"quantity": "the lowest temperature at which the precursor by itself goes on depositing its metal, or a carbide, nitride, oxide or phosphide of it, in K", "methods_and_checks": ["Our own mean-field simulations of thermal ALD on one face of the film, every 25 °C from 50 to 650 °C, with rate constants from plane-wave DFT: rev-vdW-DF2's structures and vibrations, and each functional's single points. Doses are 10 Pa of the precursor for 2 s and 100 Pa of each co-reactant for 10 s. optB88-vdW is close kin to rev-vdW-DF2, and RPBE has no dispersion, which can give a molecule a false barrier to landing. The model has only the film's own surface and buries free carbon only where a quantity says so, so it can miss the decomposition that ends a real window. It assumes that by-products never return, so that an uphill cycle can run, that a dose of Si or B limits itself, and that just one layer of a compound film can react in a cycle, and mixes freely. It also assumes that H and a co-reactant's own species don't crowd the precursor's, though in DFT's layers they do. Many windows rest on that, so a note gives rev-vdW-DF2's value with shared crowding where it differs. Each cycle has its own list of steps, whose choice can change a carbon-bearing precursor's growth hundreds of times, and decide whether there is any. A full layer can jam, since a step's products need their whole size in it, which can give a false lack of growth. Growth can be very sensitive to those sizes: making one residue 7% smaller cut one cycle's a hundredfold, and giving fragments that differ only in H their own sizes, in place of one, moved some onsets by over 200 K, in several functionals alike. Growth counts as the film's where it's near its composition, the precursor doesn't go on depositing with its residues, and no one foreign solid stays favoured, with over one atom a nm² of its foreign elements on the face, through all the doses (in unlimited growth, the precursor's) of the last cycle, or of most of the last ones where they swing. One usually is after some dose, so a real film may be impure. Growth doesn't count as self-limited where a longer dose of the precursor, or of a co-reactant with Al or Zn, was found to raise the deposit steeply, to several layers. All four functionals put every checked deposition from a halide, a carbonyl or RuO4 too far uphill, by about half of its enthalpy's mean size, so a lack of growth, or etching, may be false even where they agree. This model missed our pass mark against published processes (70% of each outcome right, and temperatures within 50 K, better than guessing their median and 75% in order). So did an earlier version, whose cases guided its changes. It ran at its own doses, on flat faces, and is fitted to no case, but wasn't built blind to any. Growth counted, self-limited or not, at any temperature that the paper tried, unless one foreign solid stayed favoured. The figures are rev-vdW-DF2's. Its new cases are too few for a pass. Of 6 processes that grew the metal, it grew it in 3, but all of those are just old cases with one more dose. In 6 that grew an oxide or a nitride, it grew no metal, but nothing else either. For 7 precursors, its temperatures of decomposition were a mean 219 K from the published ones (42% of the absolute temperature; +162 K with its sign), or 120 K (23%; +40 K) if their carbon can become graphite, against 85 K for guessing their median. Many of the published ones are only upper bounds, and one is disputed. On the old cases, which are no test of the changes, it grew the metal in 19 of the 24 that did (RPBE in 4, and rev-vdW-DF2 in 2 if every adsorbate crowds every other), and wrongly in 3 of the 11 that didn't. It was off by 78 K (16%; +58 K) in 18 lowest reported temperatures of growth, against 47 K for guessing, and by 267 K (50%; +255 K) in 8 of decomposition, or 126 K (24%; +37 K) with graphite, against 86 K. Temperatures outside 50 to 650 °C count as those ends, and without graphite 9 of the 15 precursors didn't decompose below 650 °C. Most of the processes that grew the metal burn the ligands of Ru, Rh or Ir, and none confirms the model's growth from a chloride, or of a silicide or an aluminide. The model also missed our pass mark on published processes for Co, Cu, Ni, Pt, W and four nitrides, with no silicide or aluminide among them. They were listed beforehand, but the model was then changed after runs on closely related cycles, and a few weren't calculated. In rev-vdW-DF2 it grew the metal in 13 of 15 that did (7 if every adsorbate crowds every other, and 4 in RPBE), though two of those were only a Cu precursor's own decomposition. The count stayed at 13 until more of nitrogen's steps were added, which made it 14, but that came after these results had been seen, so the gain is no test. It grew the metal in just 2 of 12 more that had been set aside as poorer tests. It grew a conducting nitride in 2 of 10 that did, and only from 450 °C. Of 28 that gave an oxide, another nitride or nothing, it wrongly grew the conductor in 11 (4 with that crowding), and nothing in 14. With O₂ or O₃ as the only co-reactant, all 12 processes of Co, Cu, Ni and W really gave oxides, but it gave the metal in 7. It was off by a mean 122 K (23% of the absolute temperature; +89 K with its sign) in 11 lowest reported temperatures of growth, most of all on the nitrides, against 79 K for guessing their median. In 11 temperatures of decomposition, many only bounds and none on Cu or Ni, it was off by 264 K (51%; +264 K), or 135 K (26%; +84 K) with graphite, against 66 K. Those figures count as 650 °C the 2 that didn't grow below that, and the 7 that didn't decompose (1 with graphite)."], "members": [{"member": "RuAl(100)", "note": "None up to 923 K in RPBE. With shared crowding, 698 K. Any metal from the precursor by itself grows at this compound face's rates, though it would soon cover the face, so such growth may be false. AlF3 leaves as fast as its vapour pressure in the model allows at 425 °C in optB88-vdW. That rate is an upper bound, and the pressure can be several powers of ten off, so any etching, onset or end of growth there is unsure.", "rev-vdW-DF2": 673.0, "r²SCAN+rVV10": 723.0, "optB88-vdW": 798.0}, {"member": "RuAl(110)", "note": "None up to 923 K in RPBE. With shared crowding, 623 K. Any metal from the precursor by itself grows at this compound face's rates, though it would soon cover the face, so such growth may be false.", "rev-vdW-DF2": 398.0, "r²SCAN+rVV10": 448.0, "optB88-vdW": 373.0}], "agreement": {"margin": 25.0, "all methods": {"on_each_member's_sign": {"agree": 2, "disagree": 0}, "on_each_pair's_order": {"agree": 1, "disagree": 0}}, "r²SCAN+rVV10 against rev-vdW-DF2": {"on_each_member's_sign": {"agree": 2, "disagree": 0}, "on_each_pair's_order": {"agree": 1, "disagree": 0}, "mean_difference": 50.0, "mean_absolute_difference_as_percent_of_the_mean_size": 9.3, "mean_absolute_difference_in_changes_between_members_as_percent_of_their_mean_size": 0.0}, "optB88-vdW against rev-vdW-DF2": {"on_each_member's_sign": {"agree": 2, "disagree": 0}, "on_each_pair's_order": {"agree": 1, "disagree": 0}, "mean_difference": 50.0, "mean_absolute_difference_as_percent_of_the_mean_size": 14.0, "mean_absolute_difference_in_changes_between_members_as_percent_of_their_mean_size": 54.5}}}, {"quantity": "the width of the film's window of self-limited growth up to 400 °C, in K (25 for each temperature in it)", "methods_and_checks": ["Our own mean-field simulations of thermal ALD on one face of the film, every 25 °C from 50 to 650 °C, with rate constants from plane-wave DFT: rev-vdW-DF2's structures and vibrations, and each functional's single points. Doses are 10 Pa of the precursor for 2 s and 100 Pa of each co-reactant for 10 s. optB88-vdW is close kin to rev-vdW-DF2, and RPBE has no dispersion, which can give a molecule a false barrier to landing. The model has only the film's own surface and buries free carbon only where a quantity says so, so it can miss the decomposition that ends a real window. It assumes that by-products never return, so that an uphill cycle can run, that a dose of Si or B limits itself, and that just one layer of a compound film can react in a cycle, and mixes freely. It also assumes that H and a co-reactant's own species don't crowd the precursor's, though in DFT's layers they do. Many windows rest on that, so a note gives rev-vdW-DF2's value with shared crowding where it differs. Each cycle has its own list of steps, whose choice can change a carbon-bearing precursor's growth hundreds of times, and decide whether there is any. A full layer can jam, since a step's products need their whole size in it, which can give a false lack of growth. Growth can be very sensitive to those sizes: making one residue 7% smaller cut one cycle's a hundredfold, and giving fragments that differ only in H their own sizes, in place of one, moved some onsets by over 200 K, in several functionals alike. Growth counts as the film's where it's near its composition, the precursor doesn't go on depositing with its residues, and no one foreign solid stays favoured, with over one atom a nm² of its foreign elements on the face, through all the doses (in unlimited growth, the precursor's) of the last cycle, or of most of the last ones where they swing. One usually is after some dose, so a real film may be impure. Growth doesn't count as self-limited where a longer dose of the precursor, or of a co-reactant with Al or Zn, was found to raise the deposit steeply, to several layers. All four functionals put every checked deposition from a halide, a carbonyl or RuO4 too far uphill, by about half of its enthalpy's mean size, so a lack of growth, or etching, may be false even where they agree. This model missed our pass mark against published processes (70% of each outcome right, and temperatures within 50 K, better than guessing their median and 75% in order). So did an earlier version, whose cases guided its changes. It ran at its own doses, on flat faces, and is fitted to no case, but wasn't built blind to any. Growth counted, self-limited or not, at any temperature that the paper tried, unless one foreign solid stayed favoured. The figures are rev-vdW-DF2's. Its new cases are too few for a pass. Of 6 processes that grew the metal, it grew it in 3, but all of those are just old cases with one more dose. In 6 that grew an oxide or a nitride, it grew no metal, but nothing else either. For 7 precursors, its temperatures of decomposition were a mean 219 K from the published ones (42% of the absolute temperature; +162 K with its sign), or 120 K (23%; +40 K) if their carbon can become graphite, against 85 K for guessing their median. Many of the published ones are only upper bounds, and one is disputed. On the old cases, which are no test of the changes, it grew the metal in 19 of the 24 that did (RPBE in 4, and rev-vdW-DF2 in 2 if every adsorbate crowds every other), and wrongly in 3 of the 11 that didn't. It was off by 78 K (16%; +58 K) in 18 lowest reported temperatures of growth, against 47 K for guessing, and by 267 K (50%; +255 K) in 8 of decomposition, or 126 K (24%; +37 K) with graphite, against 86 K. Temperatures outside 50 to 650 °C count as those ends, and without graphite 9 of the 15 precursors didn't decompose below 650 °C. Most of the processes that grew the metal burn the ligands of Ru, Rh or Ir, and none confirms the model's growth from a chloride, or of a silicide or an aluminide. The model also missed our pass mark on published processes for Co, Cu, Ni, Pt, W and four nitrides, with no silicide or aluminide among them. They were listed beforehand, but the model was then changed after runs on closely related cycles, and a few weren't calculated. In rev-vdW-DF2 it grew the metal in 13 of 15 that did (7 if every adsorbate crowds every other, and 4 in RPBE), though two of those were only a Cu precursor's own decomposition. The count stayed at 13 until more of nitrogen's steps were added, which made it 14, but that came after these results had been seen, so the gain is no test. It grew the metal in just 2 of 12 more that had been set aside as poorer tests. It grew a conducting nitride in 2 of 10 that did, and only from 450 °C. Of 28 that gave an oxide, another nitride or nothing, it wrongly grew the conductor in 11 (4 with that crowding), and nothing in 14. With O₂ or O₃ as the only co-reactant, all 12 processes of Co, Cu, Ni and W really gave oxides, but it gave the metal in 7. It was off by a mean 122 K (23% of the absolute temperature; +89 K with its sign) in 11 lowest reported temperatures of growth, most of all on the nitrides, against 79 K for guessing their median. In 11 temperatures of decomposition, many only bounds and none on Cu or Ni, it was off by 264 K (51%; +264 K), or 135 K (26%; +84 K) with graphite, against 66 K. Those figures count as 650 °C the 2 that didn't grow below that, and the 7 that didn't decompose (1 with graphite)."], "members": [{"member": "RuAl(100)", "note": "Any metal from the precursor by itself grows at this compound face's rates, though it would soon cover the face, so such growth may be false. No calculated solid limits how fast AlH3, AlH2F and AlHF2 can leave, so that volatility is assumed. AlF or AlF3 leaves as fast as its vapour pressure in the model allows at 275 to 375 °C in rev-vdW-DF2; 425 to 550 °C in r²SCAN+rVV10; 275 to 350 and 425 °C in optB88-vdW. That rate is an upper bound, and the pressure can be several powers of ten off, so any etching, onset or end of growth there is unsure. In rev-vdW-DF2 at 400 °C a dose converts or removes nearly all of the main solid in the one layer within reach, so with a deeper reach it might go on.", "rev-vdW-DF2": 0.0, "r²SCAN+rVV10": 0.0, "optB88-vdW": 0.0, "RPBE": 0.0}, {"member": "RuAl(110)", "note": "Any metal from the precursor by itself grows at this compound face's rates, though it would soon cover the face, so such growth may be false.", "rev-vdW-DF2": 0.0, "r²SCAN+rVV10": 0.0, "optB88-vdW": 0.0, "RPBE": 0.0}], "agreement": {"margin": 25.0, "all methods but RPBE": {"on_each_member's_sign": {"agree": 0, "disagree": 0, "too_close_to_tell": 2}, "on_each_pair's_order": {"agree": 0, "disagree": 0, "too_close_to_tell": 1}}, "all methods": {"on_each_member's_sign": {"agree": 0, "disagree": 0, "too_close_to_tell": 2}, "on_each_pair's_order": {"agree": 0, "disagree": 0, "too_close_to_tell": 1}}, "r²SCAN+rVV10 against rev-vdW-DF2": {"on_each_member's_sign": {"agree": 0, "disagree": 0, "too_close_to_tell": 2}, "on_each_pair's_order": {"agree": 0, "disagree": 0, "too_close_to_tell": 1}, "mean_difference": 0.0, "mean_absolute_difference_as_percent_of_the_mean_size": null, "mean_absolute_difference_in_changes_between_members_as_percent_of_their_mean_size": null}, "optB88-vdW against rev-vdW-DF2": {"on_each_member's_sign": {"agree": 0, "disagree": 0, "too_close_to_tell": 2}, "on_each_pair's_order": {"agree": 0, "disagree": 0, "too_close_to_tell": 1}, "mean_difference": 0.0, "mean_absolute_difference_as_percent_of_the_mean_size": null, "mean_absolute_difference_in_changes_between_members_as_percent_of_their_mean_size": null}, "RPBE against rev-vdW-DF2": {"on_each_member's_sign": {"agree": 0, "disagree": 0, "too_close_to_tell": 2}, "on_each_pair's_order": {"agree": 0, "disagree": 0, "too_close_to_tell": 1}, "mean_difference": 0.0, "mean_absolute_difference_as_percent_of_the_mean_size": null, "mean_absolute_difference_in_changes_between_members_as_percent_of_their_mean_size": null}}}]}